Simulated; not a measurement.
{"series": "Pairs of Li on a site of Mg with a defect on a site of Mg in rock-salt MgO, at the charge -2", "what_changes": "the partner", "about": "These values are gathered from the members' own records, and the series may have further members that aren't given here. A pair of members is compared in the methods that have both. The methods disagree on it if two put it in opposite orders, each by more than any stated margin, and it's otherwise too close to tell if one is within that margin. Signs are counted likewise. A percentage is null where the mean size is within the margin. Agreement between methods doesn't show that they're right.", "quantities": [{"quantity": "the relaxation volume with the Fermi level tied to the valence band's edge, in Å³", "methods_and_checks": ["Plane-wave PAW DFT, from supercells' stresses, with each method on its own lattice. Against measurements, and as a share of their mean size, HSE06 missed the volumes of 12 dopants in Si, Ge, GaAs and diamond by 20% on average, the pressure shifts of 16 levels in Si, Ge, GaAs and InP by 19%, and the traceless dipoles of 6 defects in Si and diamond by 26%, with every clear sign right. Most of those levels' shifts are largely the band's own. No other host was checked, and so no oxide or nitride."], "members": [{"member": "Ga on a site of Mg", "note": "In the search this pair lay above its separated parts at every Fermi level, so it isn't bound, and would last only while they can't move.", "HSE06": 16.5, "DD-r²SCAN": 16.1, "r²SCAN": 15.9, "HSEsol": 15.8}, {"member": "Li on a site of Mg", "note": "In the search this pair lay above its separated parts at every Fermi level, so it isn't bound, and would last only while they can't move.", "HSE06": 2.4, "DD-r²SCAN": 2.3, "r²SCAN": 2.0, "HSEsol": 2.0}, {"member": "Na on a site of Mg", "note": "In the search this pair lay above its separated parts at every Fermi level, so it isn't bound, and would last only while they can't move.", "HSE06": 7.6, "DD-r²SCAN": 7.3, "r²SCAN": 7.2, "HSEsol": 7.1}, {"member": "a vacancy of Mg", "note": "In the search this pair lay above its separated parts at every Fermi level, so it isn't bound, and would last only while they can't move.", "HSE06": 4.8, "DD-r²SCAN": 4.8, "HSEsol": 4.2}], "agreement": {"margin": 0.7, "all methods": {"on_each_member's_sign": {"agree": 4, "disagree": 0}, "on_each_pair's_order": {"agree": 6, "disagree": 0}}, "DD-r²SCAN against HSE06": {"on_each_member's_sign": {"agree": 4, "disagree": 0}, "on_each_pair's_order": {"agree": 6, "disagree": 0}, "mean_difference": -0.2, "mean_absolute_difference_as_percent_of_the_mean_size": 2.6, "mean_absolute_difference_in_changes_between_members_as_percent_of_their_mean_size": 3.1}, "HSEsol against HSE06": {"on_each_member's_sign": {"agree": 4, "disagree": 0}, "on_each_pair's_order": {"agree": 6, "disagree": 0}, "mean_difference": -0.55, "mean_absolute_difference_as_percent_of_the_mean_size": 7.0, "mean_absolute_difference_in_changes_between_members_as_percent_of_their_mean_size": 2.2}, "r²SCAN against HSE06": {"on_each_member's_sign": {"agree": 3, "disagree": 0}, "on_each_pair's_order": {"agree": 3, "disagree": 0}, "mean_difference": -0.467, "mean_absolute_difference_as_percent_of_the_mean_size": 5.3, "mean_absolute_difference_in_changes_between_members_as_percent_of_their_mean_size": 1.4}}}]}